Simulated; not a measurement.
{"series": "Single impacts of Ar at 15 eV on Si(100)-(2×1), with one Cl on each dimer atom, along the normal", "what_changes": "the aim", "about": "These values are gathered from the members' own records, and the series may have further members that aren't given here. A pair of members is compared in the methods that have both. The methods disagree on it if two put it in opposite orders, each by more than any stated margin, and it's otherwise too close to tell if one is within that margin. Signs are counted likewise. A percentage is null where the mean size is within the margin. Agreement between methods doesn't show that they're right.", "quantities": [{"quantity": "the share of its energy that the projectile takes away, in %", "methods_and_checks": ["Each value is from one trajectory of a neutral atom into a slab at rest, by Born–Oppenheimer dynamics in VASP in the functional that is named. It hasn't been checked against measurements. The periodic cells are small, which can change what leaves and the damage. Such cells were tested against much larger ones with Ar, on a learned potential. Where either cell lost an atom off its top, both lost as many in about 70%. The counts of broken bonds differed by 28% of their mean. Bonds are judged by distance."], "members": [{"member": "a point 0.1 Å from the highest Si atom", "note": "In r²SCAN: The Ar is reflected, and keeps 0.13 eV (0.9% of its energy). Nothing else leaves within 505 fs. Once relaxed, atoms of the slab that have moved by over 1 Å: 1 Si and 4 Cl (the deepest began level with the host's top). The furthest move is 3.70 Å. Bonds between its remaining atoms that are broken: 2 Si–Si and 2 Si–Cl. New ones: 3 Si–Cl (2.08 to 2.46 Å). Its own record lists a doubt.", "r²SCAN": 0.9}, {"member": "a point 0.1 Å from the highest atom, which is Cl", "note": "In r²SCAN: The Ar is reflected, and keeps 0.38 eV (2.5% of its energy). Nothing else leaves within 386 fs. No bond is left broken or new.", "r²SCAN": 2.5}, {"member": "a point 0.1 Å from the middle of the widest gap between the top atoms", "note": "In r²SCAN: The Ar is reflected, and keeps 1.31 eV (8.7% of its energy). Nothing else leaves within 602 fs. Its own record lists a doubt.", "r²SCAN": 8.7}, {"member": "point 1 of an evenly scattered sequence", "note": "It's left out, since a repeat in a larger cell keeps 28% less. In r²SCAN: Nothing else leaves within 597 fs. Its own record lists a doubt."}]}, {"quantity": "the projectile's greatest depth beneath the host's highest atom, in Å", "methods_and_checks": ["Each value is from one trajectory of a neutral atom into a slab at rest, by Born–Oppenheimer dynamics in VASP in the functional that is named. It hasn't been checked against measurements."], "members": [{"member": "a point 0.1 Å from the highest Si atom", "note": "Its own record lists a doubt.", "r²SCAN": -2.62}, {"member": "a point 0.1 Å from the highest atom, which is Cl", "r²SCAN": -3.3}, {"member": "a point 0.1 Å from the middle of the widest gap between the top atoms", "note": "Its own record lists a doubt.", "r²SCAN": 1.16}, {"member": "point 1 of an evenly scattered sequence", "note": "Its own record lists a doubt.", "r²SCAN": 1.16}]}, {"quantity": "the greatest kinetic energy of any of the slab's atoms, in eV", "methods_and_checks": ["Each value is from one trajectory of a neutral atom into a slab at rest, by Born–Oppenheimer dynamics in VASP in the functional that is named. It hasn't been checked against measurements."], "members": [{"member": "a point 0.1 Å from the highest Si atom", "note": "Its own record lists a doubt.", "r²SCAN": 8.73}, {"member": "a point 0.1 Å from the highest atom, which is Cl", "r²SCAN": 6.53}, {"member": "a point 0.1 Å from the middle of the widest gap between the top atoms", "note": "Its own record lists a doubt.", "r²SCAN": 2.77}, {"member": "point 1 of an evenly scattered sequence", "note": "Its own record lists a doubt.", "r²SCAN": 2.78}]}, {"quantity": "the potential energy at the step with the greatest force on the projectile, in eV", "methods_and_checks": ["Single points in VASP on structures from one r²SCAN trajectory for each member, counted from the slab at rest and the projectile far away. All the methods share those structures, and what an impact leaves is partly chance, so their agreement doesn't make a jump between members a trend. No such energy has been checked against a measurement."], "members": [{"member": "a point 0.1 Å from the highest Si atom", "note": "Its own record lists a doubt.", "r²SCAN": 6.93, "r²SCAN+rVV10": 6.82, "PBEsol": 6.4, "RPBE": 7.09}, {"member": "a point 0.1 Å from the highest atom, which is Cl", "r²SCAN": 8.42, "r²SCAN+rVV10": 8.33, "PBEsol": 7.83, "RPBE": 8.54}, {"member": "a point 0.1 Å from the middle of the widest gap between the top atoms", "note": "Its own record lists a doubt.", "r²SCAN": 9.37, "r²SCAN+rVV10": 9.17, "PBEsol": 8.53, "RPBE": 9.86, "HSE06": 9.46}, {"member": "point 1 of an evenly scattered sequence", "note": "Its own record lists a doubt.", "r²SCAN": 9.01, "r²SCAN+rVV10": 8.8, "PBEsol": 8.18, "RPBE": 9.48}], "agreement": {"margin": 0.2, "all methods": {"on_each_member's_sign": {"agree": 4, "disagree": 0}, "on_each_pair's_order": {"agree": 6, "disagree": 0}}, "r²SCAN+rVV10 against r²SCAN": {"on_each_member's_sign": {"agree": 4, "disagree": 0}, "on_each_pair's_order": {"agree": 6, "disagree": 0}, "mean_difference": -0.152, "mean_absolute_difference_as_percent_of_the_mean_size": 1.8, "mean_absolute_difference_in_changes_between_members_as_percent_of_their_mean_size": 5.7}, "PBEsol against r²SCAN": {"on_each_member's_sign": {"agree": 4, "disagree": 0}, "on_each_pair's_order": {"agree": 6, "disagree": 0}, "mean_difference": -0.697, "mean_absolute_difference_as_percent_of_the_mean_size": 8.3, "mean_absolute_difference_in_changes_between_members_as_percent_of_their_mean_size": 14.8}, "RPBE against r²SCAN": {"on_each_member's_sign": {"agree": 4, "disagree": 0}, "on_each_pair's_order": {"agree": 6, "disagree": 0}, "mean_difference": 0.31, "mean_absolute_difference_as_percent_of_the_mean_size": 3.7, "mean_absolute_difference_in_changes_between_members_as_percent_of_their_mean_size": 18.0}}}]}